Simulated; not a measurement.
{"series": "Adsorption of H2O on bare oxides", "what_changes": "the oxide", "about": "These values are gathered from the members' own records, and the series may have further members that aren't given here. A pair of members is compared in the methods that have both. The methods disagree on it if two put it in opposite orders, each by more than any stated margin, and it's otherwise too close to tell if one is within that margin. Signs are counted likewise. A percentage is null where the mean size is within the margin. Agreement between methods doesn't show that they're right.", "quantities": [{"quantity": "adsorption energy, in eV", "methods_and_checks": ["Plane-wave PAW DFT, with one adsorbate in a periodic slab's cell. A learned potential proposed the poses, r²SCAN+rVV10 relaxed the best, and the other functionals took its lowest structure, which they relaxed again on metals and left as it was elsewhere, so another form may be lower in them. Each value is for the lowest structure found in which the adsorbate stays whole, counted from the clean slab and the free adsorbate, and is negative for binding. A member that reacted in every start, or in effect in its lowest structure, is missing. Reactions weren't searched for and no barrier was calculated, so a member with no remark on a lower product may be only metastable too. Members can also differ in their cell, as each one's coverage shows, and unlike surfaces in their slab's thickness and in how fully they're ended."], "members": [{"member": "bare MgO(100)", "note": "0.7 per nm²; O bonded to the surface's Mg at 2.19 Å, hydrogen-bonded", "r²SCAN+rVV10": -0.65, "rev-vdW-DF2": -0.53, "RPBE-D3": -0.56, "HSE06-D3": -0.64, "ωB97M-V": -0.58}, {"member": "bare α-Al₂O₃(0001)", "note": "0.7 per nm²; O bonded to the surface's Al at 1.93 Å", "r²SCAN+rVV10": -1.43, "rev-vdW-DF2": -1.27, "RPBE-D3": -1.16, "HSE06-D3": -1.38, "ωB97M-V": -1.37}, {"member": "bare α-quartz SiO₂(0001), closed by siloxane bridges", "note": "0.7 per nm²; no bond to the surface; its class is unchecked against measurements", "r²SCAN+rVV10": -0.2, "rev-vdW-DF2": -0.17, "RPBE-D3": -0.2, "HSE06-D3": -0.18, "ωB97M-V": -0.19}, {"member": "bare anatase TiO₂(101)", "note": "0.9 per nm²; O bonded to the surface's Ti at 2.25 Å, hydrogen-bonded", "r²SCAN+rVV10": -1.04, "rev-vdW-DF2": -0.9, "RPBE-D3": -0.85, "HSE06-D3": -0.92, "ωB97M-V": -0.99}, {"member": "bare NiO(100)", "note": "0.7 per nm²; O bonded to the surface's Ni at 2.11 Å; its class is unchecked against measurements", "r²SCAN+rVV10": -0.74, "rev-vdW-DF2": -0.6, "RPBE-D3": -0.54, "HSE06-D3": -0.61}, {"member": "bare Cu₂O(111)", "note": "0.8 per nm²; O bonded to the surface's Cu at 1.94 Å, hydrogen-bonded; counted from another form of the clean slab, 0.12 eV below its first in r²SCAN+rVV10", "r²SCAN+rVV10": -1.04, "rev-vdW-DF2": -0.91, "RPBE-D3": -0.92, "HSE06-D3": -1.07, "ωB97M-V": -1.21}, {"member": "bare wurtzite ZnO(10-10)", "note": "0.7 per nm²; O bonded to the surface's Zn at 2.03 Å, hydrogen-bonded", "r²SCAN+rVV10": -1.28, "rev-vdW-DF2": -1.14, "RPBE-D3": -1.14, "HSE06-D3": -1.19, "ωB97M-V": -1.22}, {"member": "bare β-Ga₂O₃(010)", "note": "0.7 per nm²; O bonded to the surface's Ga at 1.94 Å, hydrogen-bonded; counted from a metastable form of the clean slab", "r²SCAN+rVV10": -1.75, "rev-vdW-DF2": -1.53, "RPBE-D3": -1.33, "HSE06-D3": -1.65, "ωB97M-V": -1.65}, {"member": "bare bixbyite Y₂O₃(111)", "note": "0.5 per nm²; O bonded to the surface's Y at 2.46 Å, hydrogen-bonded; the search also met a lower product of a reaction, at -2.46 eV in r²SCAN+rVV10", "r²SCAN+rVV10": -1.03, "rev-vdW-DF2": -0.93, "RPBE-D3": -0.81, "HSE06-D3": -0.99, "ωB97M-V": -0.99}, {"member": "bare monoclinic ZrO₂(-111)", "note": "0.8 per nm²; O bonded to the surface's Zr at 2.26 Å, hydrogen-bonded; the search also met a lower product of a reaction, at -1.52 eV in r²SCAN+rVV10", "r²SCAN+rVV10": -1.34, "rev-vdW-DF2": -1.18, "RPBE-D3": -1.02, "HSE06-D3": -1.27, "ωB97M-V": -1.31}, {"member": "bare α-MoO₃(010)", "note": "0.8 per nm²; hydrogen-bonded", "r²SCAN+rVV10": -0.37, "rev-vdW-DF2": -0.25, "RPBE-D3": -0.21, "HSE06-D3": -0.25, "ωB97M-V": -0.34}, {"member": "bare bixbyite In₂O₃(111)", "note": "0.6 per nm²; O bonded to the surface's In at 2.35 Å, hydrogen-bonded", "r²SCAN+rVV10": -1.0, "rev-vdW-DF2": -0.83, "RPBE-D3": -0.68, "HSE06-D3": -0.92, "ωB97M-V": -0.95}, {"member": "bare hexagonal La₂O₃(0001)", "note": "0.8 per nm²; O bonded to the surface's La at 2.66 Å, hydrogen-bonded", "r²SCAN+rVV10": -0.7, "rev-vdW-DF2": -0.61, "RPBE-D3": -0.5, "HSE06-D3": -0.7, "ωB97M-V": -0.66}, {"member": "bare monoclinic HfO₂(-111)", "note": "0.8 per nm²; O bonded to the surface's Hf at 2.22 Å, hydrogen-bonded; the search also met a lower product of a reaction, at -1.67 eV in r²SCAN+rVV10", "r²SCAN+rVV10": -1.45, "rev-vdW-DF2": -1.27, "RPBE-D3": -1.08, "HSE06-D3": -1.35, "ωB97M-V": -1.4}, {"member": "bare monoclinic WO₃(001)", "note": "0.9 per nm²; O bonded to the surface's W at 2.29 Å, hydrogen-bonded", "r²SCAN+rVV10": -1.24, "rev-vdW-DF2": -1.06, "RPBE-D3": -0.81, "HSE06-D3": -1.0, "ωB97M-V": -1.17}], "agreement": {"margin": 0.05, "all methods": {"on_each_member's_sign": {"agree": 15, "disagree": 0}, "on_each_pair's_order": {"agree": 86, "disagree": 4, "too_close_to_tell": 15}}, "rev-vdW-DF2 against r²SCAN+rVV10": {"on_each_member's_sign": {"agree": 15, "disagree": 0}, "on_each_pair's_order": {"agree": 94, "disagree": 0, "too_close_to_tell": 11}, "mean_difference": 0.139, "mean_absolute_difference_as_percent_of_the_mean_size": 13.6, "mean_absolute_difference_in_changes_between_members_as_percent_of_their_mean_size": 10.2}, "RPBE-D3 against r²SCAN+rVV10": {"on_each_member's_sign": {"agree": 15, "disagree": 0}, "on_each_pair's_order": {"agree": 87, "disagree": 3, "too_close_to_tell": 15}, "mean_difference": 0.23, "mean_absolute_difference_as_percent_of_the_mean_size": 22.6, "mean_absolute_difference_in_changes_between_members_as_percent_of_their_mean_size": 29.4}, "HSE06-D3 against r²SCAN+rVV10": {"on_each_member's_sign": {"agree": 15, "disagree": 0}, "on_each_pair's_order": {"agree": 92, "disagree": 1, "too_close_to_tell": 12}, "mean_difference": 0.076, "mean_absolute_difference_as_percent_of_the_mean_size": 7.9, "mean_absolute_difference_in_changes_between_members_as_percent_of_their_mean_size": 15.1}, "ωB97M-V against r²SCAN+rVV10": {"on_each_member's_sign": {"agree": 14, "disagree": 0}, "on_each_pair's_order": {"agree": 80, "disagree": 0, "too_close_to_tell": 11}, "mean_difference": 0.035, "mean_absolute_difference_as_percent_of_the_mean_size": 5.7, "mean_absolute_difference_in_changes_between_members_as_percent_of_their_mean_size": 10.7}}}]}